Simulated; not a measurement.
{"title": "Ordered monolayers of R–COOH (R = 12,12,12-trifluorododecyl) on bare Rh(111)", "method": "Plane-wave PAW DFT in VASP 6.6.1, at 0 K with no vibrations. rev-vdW-DF2 relaxed the structures, and r²SCAN+rVV10, optB88-vdW and BEEF-vdW are single points on those. The three vdW-DFs use VASP's recommended PAW datasets at 500 eV, and r²SCAN+rVV10 harder ones at 600 eV. The single points have real-space projectors, a dipole correction and on a metal a finer mesh of k-points than the relaxations. Smearing is Gaussian, of 0.15 eV on a metal and otherwise 0.03, and energies are extrapolated to none. At each density, rigid molecules with extended chains were packed from random starts, the learned potential PET-MAD-S with D3 relaxed and varied the best of those, and DFT relaxed the lowest few. The free molecule is the lowest of up to four conformers, with its chain extended.", "known_errors": "This kind of calculation missed our marks against measured monolayers, each of which was compared at its measured density, or else at the one with the lowest energy per molecule. For 33 layers the change of work function was off by 0.5 to 0.6 eV (69 to 87%, by the functional), mostly too negative, which is about as poor as guessing one value. Only 8 of those were measured from a clean face, and there rev-vdW-DF2 was off by 0.4 eV (56%). The tilts of 22 were off by 23° (109%), mostly too large. The thicknesses of 13 were off by 18%, and the densities of 18 by 19%, both mostly too small. The energies are unchecked. A second, harder search of 55 random layers found a packing over 0.1 eV lower for 3 of them, by up to 0.3 eV (16%). It moved their changes of work function, which depend strongly on the packing, by about 0.14 eV (12%) on average, and by up to 1.6 eV. Finer k-points moved 16 layers' energies by at most 0.02 eV (0.3% on average). The layer is a perfect crystal with at most three molecules in its cell, on a flat face. So small a cell can space the heads unevenly, which overstates a layer's crowding. A real layer has disordered chains, domains and pinholes, and may rebuild the face, as thiolates do on Cu, Ag and Au by binding adatoms. The search started from the stated form of the head, with acidic protons free to move, so another form may be lower. No barrier to forming the layer, or to its falling apart, was calculated. The energies leave out the entropy that a gas loses on binding, and any solvent, so they don't by themselves say which density forms. ", "face": {"name": "bare Rh(111)", "made": "The slab was cut from the bulk crystal, with 4 atomic layers. The lowest 2 are held at the bulk's places. It keeps the lattice constants of r²SCAN+rVV10, and was relaxed again in each layer's own cell.", "caveat": "In r²SCAN+rVV10 this slab is slightly lower with weak magnetic moments, which are probably an artefact of the functional."}, "molecule": {"formula": "C₁₃H₂₃F₃O₂", "smiles": "OC(=O)CCCCCCCCCCCC(F)(F)F", "R": "12,12,12-trifluorododecyl"}, "equation": "R–COOH → RCOO* + ½ H₂", "notation": "* marks what is on the face, and a negative energy is downhill from the clean face and the gas. A tilt is from the face's normal, and the thickness runs from the clean face's highest atom to each molecule's highest, both other than H, and is averaged over the cell's molecules. The change of work function is that of the vacuum level over the face, against that under the slab.", "layers": [{"molecules_per_nm²": 4.6, "area_per_molecule_Å²": 21.7, "molecules_in_the_cell": 2, "k_points": "5×9", "energy_of_the_equation_per_molecule_eV": {"rev-vdW-DF2": -1.78, "r²SCAN+rVV10": -2.01, "optB88-vdW": -2.31, "BEEF-vdW": -1.4}, "energy_per_area_in_rev-vdW-DF2_eV_per_nm²": -8.2, "change_of_work_function_eV": {"rev-vdW-DF2": 0.05, "r²SCAN+rVV10": 0.13, "optB88-vdW": 0.11, "BEEF-vdW": 0.29}, "work_function_of_the_clean_slab_eV": {"rev-vdW-DF2": 5.46, "r²SCAN+rVV10": 5.25, "optB88-vdW": 5.47, "BEEF-vdW": 5.36}, "tilt_of_each_tail_degrees": [32, 31], "thickness_Å": 17.0, "gauche_bonds_within_the_cell's_tails": 0, "each_molecule's_bonds_to_the_face_Å": ["O–Rh 2.08, O–Rh 2.09", "O–Rh 2.08, O–Rh 2.09"], "packings_relaxed_with_the_potential": 80, "DFT's_other_packings_above_it_eV_per_molecule": [0.0, 0.01]}, {"molecules_per_nm²": 4.02, "area_per_molecule_Å²": 24.9, "molecules_in_the_cell": 1, "k_points": "9×9", "energy_of_the_equation_per_molecule_eV": {"rev-vdW-DF2": -1.86, "r²SCAN+rVV10": -2.09, "optB88-vdW": -2.39, "BEEF-vdW": -1.48}, "energy_per_area_in_rev-vdW-DF2_eV_per_nm²": -7.5, "change_of_work_function_eV": {"rev-vdW-DF2": -0.21, "r²SCAN+rVV10": -0.15, "optB88-vdW": -0.17, "BEEF-vdW": 0.0}, "work_function_of_the_clean_slab_eV": {"rev-vdW-DF2": 5.47, "r²SCAN+rVV10": 5.24, "optB88-vdW": 5.46, "BEEF-vdW": 5.36}, "tilt_of_each_tail_degrees": [44], "thickness_Å": 15.1, "gauche_bonds_within_the_cell's_tails": 0, "each_molecule's_bonds_to_the_face_Å": ["O–Rh 2.08, O–Rh 2.09"], "packings_relaxed_with_the_potential": 75, "DFT's_other_packings_above_it_eV_per_molecule": [0.03, 0.04]}, {"molecules_per_nm²": 3.22, "area_per_molecule_Å²": 31.1, "molecules_in_the_cell": 1, "k_points": "6×9", "energy_of_the_equation_per_molecule_eV": {"rev-vdW-DF2": -1.75, "r²SCAN+rVV10": -1.98, "optB88-vdW": -2.26, "BEEF-vdW": -1.42}, "energy_per_area_in_rev-vdW-DF2_eV_per_nm²": -5.6, "change_of_work_function_eV": {"rev-vdW-DF2": -0.79, "r²SCAN+rVV10": -0.73, "optB88-vdW": -0.75, "BEEF-vdW": -0.61}, "work_function_of_the_clean_slab_eV": {"rev-vdW-DF2": 5.46, "r²SCAN+rVV10": 5.26, "optB88-vdW": 5.47, "BEEF-vdW": 5.37}, "tilt_of_each_tail_degrees": [54], "thickness_Å": 13.2, "gauche_bonds_within_the_cell's_tails": 0, "each_molecule's_bonds_to_the_face_Å": ["O–Rh 2.08, O–Rh 2.08"], "packings_relaxed_with_the_potential": 73, "DFT's_other_packings_above_it_eV_per_molecule": [0.01, 0.07]}], "between_the_densities": {"molecules_per_nm²_with_the_lowest_energy_per_molecule": {"rev-vdW-DF2": 4.02, "r²SCAN+rVV10": 4.02, "optB88-vdW": 4.02, "BEEF-vdW": 4.02}, "one_density_is_within_0.05_eV_of_the_lowest_in_every_method": true, "energy_of_each_added_molecule_eV": {"from 3.22 to 4.02 per nm²": {"rev-vdW-DF2": -2.3, "r²SCAN+rVV10": -2.5, "optB88-vdW": -2.9, "BEEF-vdW": -1.7}, "from 4.02 to 4.60 per nm²": {"rev-vdW-DF2": -1.2, "r²SCAN+rVV10": -1.4, "optB88-vdW": -1.7, "BEEF-vdW": -0.9}}, "note": "An added molecule's energy is a small difference between two layers, which magnifies their errors several times."}, "structure_of_one_layer": {"molecules_per_nm²": 4.02, "cell_Å": [[2.679, 4.639, 0.0], [-5.357, 0.0, 0.0], [0.0, 0.0, 42.0]], "atoms_Å": ["Rh -1.34 3.87 1.00 held", "Rh 0.00 3.09 3.19 held", "Rh 1.33 2.32 5.37", "Rh -2.68 1.55 7.59", "Rh 1.34 3.87 1.00 held", "Rh -2.68 3.09 3.19 held", "Rh -1.35 2.31 5.36", "Rh -0.01 1.54 7.49", "Rh -2.68 1.55 1.00 held", "Rh -1.34 0.77 3.19 held", "Rh -0.01 -0.01 5.36", "Rh -1.34 3.87 7.50", "Rh 0.00 1.55 1.00 held", "Rh -4.02 0.77 3.19 held", "Rh -2.68 -0.00 5.40", "Rh 1.34 3.87 7.60", "O -4.04 3.62 9.67", "C -3.65 2.52 10.21", "O -2.91 1.64 9.65", "C -4.19 2.22 11.59", "C -3.77 0.86 12.16", "C -4.56 0.51 13.42", "C -4.19 -0.85 14.00", "C -5.03 -1.25 15.22", "C -4.66 -2.60 15.81", "C -5.51 -3.00 17.01", "C -5.14 -4.35 17.62", "C -5.97 -4.70 18.85", "C -5.57 -6.03 19.49", "C -6.30 -6.27 20.81", "C -5.88 -7.53 21.51", "F -4.54 -7.54 21.82", "F -6.09 -8.65 20.72", "F -6.56 -7.75 22.66", "H -3.91 3.05 12.27", "H -5.29 2.27 11.49", "H -2.69 0.86 12.37", "H -3.93 0.09 11.38", "H -4.43 1.29 14.19", "H -5.65 0.51 13.17", "H -4.28 -1.63 13.22", "H -3.11 -0.85 14.29", "H -6.10 -1.25 14.93", "H -4.94 -0.46 16.00", "H -3.59 -2.59 16.11", "H -4.74 -3.38 15.03", "H -6.58 -3.01 16.72", "H -5.43 -2.21 17.79", "H -4.07 -4.34 17.90", "H -5.24 -5.14 16.85", "H -7.05 -4.73 18.58", "H -5.87 -3.89 19.60", "H -4.48 -6.03 19.67", "H -5.78 -6.86 18.79", "H -7.39 -6.33 20.67", "H -6.12 -5.44 21.52"]}, "run_times": ["rev-vdW-DF2 relaxation of a molecule in VASP, with the learned potential PET-MAD-S choosing the steps, 2 runs (41 atoms): 472 to 849 s each on 32 vCPUs (AMD EPYC).", "single points of a molecule in VASP, in rev-vdW-DF2, optB88-vdW, BEEF-vdW (41 atoms): 527 s on 32 vCPUs (AMD EPYC).", "single points of a molecule in VASP, in r²SCAN+rVV10 (41 atoms): 388 s on 32 vCPUs (Intel Xeon).", "rev-vdW-DF2 relaxation of a molecule in VASP, with the learned potential PET-MAD-S choosing the steps (2 atoms): 160 s on 8 vCPUs (AMD EPYC).", "single points of a molecule in VASP, in rev-vdW-DF2, optB88-vdW, BEEF-vdW (2 atoms): 206 s on 8 vCPUs (AMD EPYC).", "single points of a molecule in VASP, in r²SCAN+rVV10 (2 atoms): 183 s on 8 vCPUs (AMD EPYC).", "search over packings with the learned potential PET-MAD-S and D3 (108 atoms): 736 s on 32 vCPUs (AMD EPYC).", "rev-vdW-DF2 relaxation in VASP, with the learned potential PET-MAD-S choosing the steps, 9 runs (56 to 108 atoms): 1,097 to 3,990 s each on 32 vCPUs (AMD EPYC, Intel Xeon).", "rev-vdW-DF2 relaxation in VASP, with the learned potential PET-MAD-S choosing the steps, 7 runs (16 to 28 atoms): 764 to 4,140 s each on 16 vCPUs (AMD EPYC, Intel Xeon).", "single points in VASP, in rev-vdW-DF2, optB88-vdW, BEEF-vdW, 4 runs (56 to 108 atoms): 2,089 to 7,400 s each on 32 vCPUs (AMD EPYC, Intel Xeon).", "single points in VASP, in r²SCAN+rVV10, 6 runs (16 to 108 atoms): 3,067 to 14,069 s each on 32 vCPUs (AMD EPYC, Intel Xeon).", "single points in VASP, in rev-vdW-DF2, with spin, 3 runs (56 to 108 atoms): 1,061 to 2,191 s each on 32 vCPUs (Intel Xeon).", "single points in VASP, in rev-vdW-DF2, optB88-vdW, BEEF-vdW, 4 runs (16 to 28 atoms): 2,597 to 6,991 s each on 16 vCPUs (AMD EPYC, Intel Xeon).", "search over packings with the learned potential PET-MAD-S and D3, 2 runs (56 to 60 atoms): 287 to 326 s each on 16 vCPUs (AMD EPYC)."]}